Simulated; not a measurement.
{"formula": "Fr3BrF2", "space_group": "Immm", "property": "relaxed structure and formation energy", "method": {"name": "r²SCAN+rVV10", "program": "dft", "known_error": "On compounds with a large volume per atom in our tests, it missed measured formation enthalpies by 0.06 eV per atom and volumes by 1.7% on average."}, "notes": ["A learned potential took the relaxation's first steps, and DFT finished it. No distortion of lower symmetry was looked for, except any that an order of spins or orbitals brings, so the crystal may be unstable against one.", "The values with spin–orbit coupling rest on a further run, with no atom moved. All the others leave it out.", "The hull is built from a list of measured and predicted phases of these elements, in the same method. Most of those were relaxed by a learned potential and then loosely by DFT, which in a few left the potential's cell as it was.", "A label such as Fr1 counts that element's sites, in the structure's order.", "The formation energy is relative to bcc Fr (a calculated form, as the solid has never been made), solid Br₂ and F₂ molecules.", "Our list of phases has no other structure of this formula, so none was compared.", "Nearly all the compounds of Fr from which the hull is built are copies of like elements' compounds, so a missing competing phase is likelier than usual.", "Francium has no stable isotope, so this crystal is radioactive.", "The gap of a halide in r²SCAN+rVV10 is typically 25 to 35% too narrow, by our tests.", "With spin–orbit coupling a gap in r²SCAN+rVV10 is usually too narrow, so it needn't be nearer the real one than the gap without."], "values": {"formation_energy_eV_per_atom": -2.511, "energy_above_hull_meV_per_atom": 39, "band_gap_eV": 4.44, "gap_is_direct": false, "least_direct_gap_eV": 4.46, "density_g_per_cm3": 6.01, "volume_Å3_per_atom": 36.27, "magnetic_order": "none", "formation_energy_with_spin_orbit_eV_per_atom": -2.514, "band_gap_with_spin_orbit_eV": 4.26, "least_direct_gap_with_spin_orbit_eV": 4.28, "dimensions_of_bonding": 3, "is_polar": false, "nearest_neighbours_Å": {"Fr–F": 2.92, "Fr–Br": 3.81}, "neighbours": {"Fr1": "2 F at 2.92 Å (180° apart) and 4 Br at 3.81 Å [FrF₂Br₄ octahedron, angles 76 to 104°]", "Fr2": "4 F (2 at 2.94 and 2 at 3.01 Å) and 2 Br at 3.82 Å [FrF₄Br₂ octahedron, angles 75 to 105°]", "Br": "8 Fr (4 at 3.81 and 4 at 3.82 Å)", "F": "5 Fr (1 at 2.92, 2 at 2.94 and 2 at 3.01 Å)"}, "lowest_mixture_of_other_formulas": [{"formula": "FrF", "space_group": "Fm-3m", "share_of_atoms": 0.667, "formation_energy_eV_per_atom": -2.829, "structure_is_by_analogy": true}, {"formula": "FrBr", "space_group": "Pm-3m", "share_of_atoms": 0.333, "formation_energy_eV_per_atom": -1.992, "structure_is_by_analogy": true}], "energy_above_that_mixture_meV_per_atom": 39}, "structure": {"cell": {"a": 4.673, "b": 6.02, "c": 15.469}, "sites": [["Fr", "2a", 0, 0, 0], ["Fr", "4j", 0.5, 0, 0.3045], ["Br", "2c", 0.5, 0.5, 0], ["F", "4i", 0, 0, 0.1889]], "relaxed_in": "r²SCAN+rVV10", "before_relaxation": {"source": "a guess, made by putting other elements into another crystal's structure, with its cell estimated from like compounds, by learned potentials and a fit to DFT's volumes", "space_group": "Immm", "cell": {"a": 4.814, "b": 6.096, "c": 15.622}, "sites": [["Fr", "2a", 0, 0, 0], ["Fr", "4j", 0.5, 0, 0.3031], ["Br", "2c", 0.5, 0.5, 0], ["F", "4i", 0, 0, 0.1894]]}}, "notes_on_the_results": {"notes": ["No moments survive from a start with parallel spins.", "The band gap is indirect, from the zone-boundary point k = (0, 0, 1) to Γ. The least direct gap lies at Γ. Here k is in the reciprocal axes of the conventional cell."]}, "run_times": {"relaxation_and_ground_state": ["The learned potential PET-MAD, first guess at the structure, which DFT may not use (6 atoms): 9 s on 4 vCPUs (AMD EPYC).", "r²SCAN+rVV10 single point, 2 runs (6 atoms): 26 s (36 k-points) and 61 s (48 k-points, spin-polarised) on 4 vCPUs (Intel Xeon).", "r²SCAN+rVV10 relaxation (6 atoms, 48 k-points, 10 steps): 3.6 min on 4 vCPUs (Intel Xeon).", "r²SCAN+rVV10 relaxation (6 atoms, 200 k-points, 2 steps): 19 s on 16 vCPUs (Intel Xeon).", "r²SCAN+rVV10 single point with band energies, 2 runs (6 atoms, 48 k-points): 37 s (bands at 8 k-points) and 43 s (bands at 62 k-points) on 4 vCPUs (Intel Xeon).", "r²SCAN+rVV10+SOC single point with band energies (6 atoms, 36 k-points, bands at 9 k-points): 2.0 min on 4 vCPUs (Intel Xeon).", "r²SCAN+rVV10+SOC single point with band energies (6 atoms, 36 k-points, with a search for the band edges over many further k-points): 81 s on 16 vCPUs (Intel Xeon).", "Together these used 61 vCPU-minutes."]}}